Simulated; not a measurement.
{"formula": "CuCmS2", "space_group": "P2_1/c", "property": "altermagnetism and spin splitting", "method": {"name": "r²SCAN", "program": "dft", "known_error": "Its classing of a given order agreed with a second analysis for all 137 antiferromagnets in our tests, so it is as sure as the calculated order and structure."}, "notes": ["These values belong to the calculated collinear order, which may well not be the real one, and another order would have others.", "The values leave out spin–orbit coupling.", "The remaining notes are on the crystal's structure and ground state.", "Nearly all the compounds of Cm from which the hull is built are copies of like elements' compounds, so a missing competing phase is likelier than usual.", "The gap in r²SCAN is typically 20 to 30% too narrow, by our tests.", "r²SCAN can choose the wrong magnetic order, or give one to a crystal that really has none."], "structure": {"cell": {"a": 6.463, "b": 7.107, "c": 6.799, "beta": 97.69}, "sites": [["Cu", "4e", 0.079, 0.1578, 0.0538], ["Cm", "4e", 0.3082, 0.5513, 0.1982], ["S", "4e", 0.0879, 0.6155, 0.7781], ["S", "4e", 0.4178, 0.2259, 0.0021]], "relaxed_in": "r²SCAN", "starting_structure": "a guess, made by putting other elements into another crystal's structure, with its cell estimated from like compounds, by learned potentials and a fit to DFT's volumes"}, "values": {"is_altermagnet": false, "largest_spin_moment_within_a_sphere_μB": 6.69, "best_other_order_less_best_altermagnet_meV_per_magnetic_atom": -0.9}, "ground_state": {"method": "r²SCAN", "program": "dft", "energy_above_hull_meV_per_atom": 0, "magnetic_order": "antiferromagnetic"}, "notes_on_the_results": {"notes": ["In the calculated order, spins are opposed in all of the Cm–Cm pairs at 3.97 Å and in all at 4.34 Å. The real crystal's pattern can be another.", "It isn't an altermagnet, since an inversion takes one spin's atoms to the other's, which makes the two spins' bands the same at every k-point. Of the orders that were searched, the best altermagnet lies 0.9 meV per Cm higher. That compares the best order of each sort on the structure and k-points of the search's rougher runs, and so leaves out what each gains by relaxing."]}}